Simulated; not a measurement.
{"material": "amorphous Si₉₅Sr₅ oxynitride with 13% N", "family": "silicate, aluminate and oxynitride glasses", "design": {"Al": 0, "Mg": 0, "Sr": 5, "La": 0, "Y": 0, "Sc": 0, "Ta": 0, "Ti": 0, "nitrogen": 13}, "nominal_atomic_percent": {"Si": 33.56, "Sr": 1.77, "O": 56.27, "N": 8.41}, "method": "One small cell of this glass, which a learned potential quenched from the melt. r²SCAN in the DFT code relaxed the atoms without spin, in a cell whose volume the potential had set, and HSE06 was run on the result. A gap lies between a cell's highest filled and lowest empty levels at Γ, so tail and defect states count. The formation energy is from the elements' crystals and O₂ and N₂ molecules, with no correction. The quench is many orders of magnitude faster than any real melt's, and the glass has no hydrogen or pores, so a deposited film may be denser or lighter. This composition may crystallise, unmix or lose nitrogen when it is really melted.", "check_against_measurements": "None of these values has been checked against measurements.", "atoms_in_the_cell": {"N": 6, "O": 44, "Si": 26, "Sr": 1}, "shows_crystalline_order": false, "formation_energy_ev_per_atom": -2.659, "r2scan_gap_ev": 3.897, "hse06_gap_ev": 5.03, "relaxation": {"converged": true, "steps": 7, "energy_change_ev": -0.094, "largest_force_left_ev_per_angstrom": 0.054}, "structure_from_the_learned_potential": {"cubic_cell_side_angstrom": 10.299, "positions_angstrom": {"N": [[8.913, 1.654, 5.634], [7.367, 3.981, 10.195], [0.329, 8.611, 9.529], [1.454, 8.206, 1.964], [6.078, 6.188, 8.512], [5.365, 3.423, 8.242]], "O": [[7.896, 7.973, 9.607], [3.623, 3.811, 6.311], [0.294, 0.275, 1.185], [6.361, 8.461, 2.971], [5.848, 5.007, 6.012], [0.192, 0.327, 7.605], [5.667, 8.834, 8.425], [1.593, 4.9, 8.265], [4.77, 10.067, 1.501], [9.831, 3.887, 4.302], [5.106, 4.769, 0.353], [8.303, 9.847, 2.113], [0.87, 5.88, 3.236], [4.57, 0.904, 7.918], [2.522, 7.785, 4.75], [6.787, 0.153, 6.73], [4.286, 6.955, 6.535], [3.509, 2.435, 4.077], [9.713, 6.095, 9.076], [0.996, 1.597, 4.132], [8.513, 1.616, 0.378], [0.746, 2.793, 6.799], [8.791, 2.402, 8.219], [9.506, 6.29, 5.295], [6.138, 2.475, 5.75], [4.3, 1.828, 10.266], [2.581, 9.956, 0.063], [5.588, 7.722, 0.52], [9.523, 7.021, 1.214], [6.155, 4.179, 2.776], [8.52, 8.623, 4.525], [1.58, 4.883, 5.639], [10.135, 3.698, 10.02], [2.728, 10.045, 3.666], [6.961, 0.466, 4.176], [7.14, 7.269, 6.26], [2.713, 2.719, 8.293], [9.571, 8.27, 6.991], [4.293, 9.4, 6.183], [1.957, 8.526, 7.214], [1.336, 5.692, 0.588], [9.132, 1.891, 2.845], [3.951, 7.792, 2.626], [2.622, 1.502, 1.869]], "Si": [[7.552, 9.423, 3.488], [8.714, 2.936, 9.761], [9.822, 2.268, 4.26], [3.576, 0.692, 0.865], [1.158, 9.326, 0.601], [2.603, 8.5, 3.258], [0.482, 9.024, 7.808], [5.84, 6.435, 6.804], [5.187, 8.532, 1.863], [8.687, 7.604, 5.792], [5.99, 4.634, 9.235], [0.312, 5.25, 4.692], [9.155, 0.832, 1.633], [9.844, 1.763, 7.114], [0.724, 6.644, 1.79], [5.349, 9.959, 7.303], [2.054, 3.78, 7.097], [6.33, 4.172, 1.253], [5.244, 3.576, 6.543], [4.169, 2.237, 8.706], [7.214, 1.247, 5.581], [0.607, 5.061, 9.534], [3.213, 8.174, 6.201], [6.319, 7.688, 9.37], [9.389, 7.452, 9.917], [2.504, 1.378, 3.508]], "Sr": [[3.777, 4.73, 3.988]]}}, "structure_relaxed_by_dft": {"cubic_cell_side_angstrom": 10.299, "positions_angstrom": {"N": [[8.906, 1.653, 5.636], [7.364, 3.938, 10.173], [0.335, 8.612, 9.519], [1.448, 8.181, 1.961], [6.08, 6.201, 8.538], [5.326, 3.443, 8.271]], "O": [[7.903, 7.979, 9.586], [3.626, 3.815, 6.298], [0.299, 0.251, 1.214], [6.349, 8.504, 2.977], [5.886, 5.005, 6.068], [0.214, 0.331, 7.589], [5.671, 8.837, 8.4], [1.579, 4.912, 8.243], [4.751, 10.113, 1.52], [9.824, 3.885, 4.311], [5.154, 4.792, 0.398], [8.31, 9.858, 2.132], [0.825, 5.864, 3.223], [4.553, 0.912, 7.922], [2.559, 7.773, 4.738], [6.781, 0.17, 6.721], [4.301, 6.967, 6.555], [3.544, 2.326, 4.143], [9.698, 6.08, 9.079], [0.991, 1.596, 4.136], [8.535, 1.606, 0.384], [0.742, 2.796, 6.756], [8.806, 2.376, 8.218], [9.501, 6.297, 5.293], [6.119, 2.488, 5.774], [4.261, 1.857, 10.28], [2.575, 9.958, 0.098], [5.606, 7.779, 0.522], [9.51, 7.042, 1.197], [6.204, 3.992, 2.766], [8.498, 8.642, 4.537], [1.577, 4.891, 5.631], [10.146, 3.686, 10.004], [2.721, 10.026, 3.634], [6.945, 0.503, 4.169], [7.141, 7.275, 6.277], [2.684, 2.723, 8.28], [9.579, 8.276, 6.98], [4.302, 9.412, 6.168], [1.97, 8.541, 7.196], [1.313, 5.684, 0.58], [9.129, 1.913, 2.848], [3.958, 7.812, 2.592], [2.607, 1.549, 1.896]], "Si": [[7.543, 9.453, 3.497], [8.739, 2.912, 9.754], [9.825, 2.27, 4.266], [3.545, 0.723, 0.888], [1.158, 9.317, 0.609], [2.605, 8.48, 3.243], [0.493, 9.031, 7.793], [5.844, 6.445, 6.828], [5.184, 8.585, 1.865], [8.684, 7.61, 5.788], [5.981, 4.646, 9.252], [0.3, 5.246, 4.696], [9.169, 0.838, 1.653], [9.854, 1.76, 7.103], [0.696, 6.636, 1.787], [5.342, 9.982, 7.291], [2.045, 3.798, 7.065], [6.364, 4.115, 1.251], [5.233, 3.59, 6.572], [4.134, 2.245, 8.718], [7.203, 1.267, 5.579], [0.606, 5.054, 9.518], [3.228, 8.183, 6.19], [6.321, 7.719, 9.371], [9.39, 7.447, 9.9], [2.493, 1.354, 3.528]], "Sr": [[3.846, 4.569, 3.893]]}}, "run_times": ["a learned potential's quench at 7 K/ps in LAMMPS, 4 melts to a run, 4 runs (402 atoms): 3,374 to 3,933 s each on 4 vCPUs (AMD EPYC).", "a learned potential's quench of 6 small cells in LAMMPS (77 atoms): 315 s on 4 vCPUs (AMD EPYC).", "r²SCAN relaxation, 6 runs (76 to 82 atoms): 20 to 42 s each on 16 vCPUs (AMD EPYC, Intel Xeon).", "r²SCAN single point, 6 runs (76 to 82 atoms): 5 to 26 s each on 16 vCPUs (AMD EPYC, Intel Xeon).", "HSE06 single point, 6 runs (76 to 82 atoms): 10 to 16 s each on 16 vCPUs (AMD EPYC, Intel Xeon)."]}